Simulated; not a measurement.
{"series": "Adsorption of AcOH on NHx-ended nitrides", "what_changes": "the nitride", "about": "These values are gathered from the members' own records, and the series may have further members that aren't given here. A pair of members is compared in the methods that have both. The methods disagree on it if two put it in opposite orders, each by more than any stated margin, and it's otherwise too close to tell if one is within that margin. Signs are counted likewise. A percentage is null where the mean size is within the margin. Agreement between methods doesn't show that they're right.", "quantities": [{"quantity": "adsorption energy, in eV", "methods_and_checks": ["Plane-wave PAW DFT, with one adsorbate in a periodic slab's cell. A learned potential proposed the poses, r²SCAN+rVV10 relaxed the best, and the other functionals took its lowest structure, which they relaxed again on metals and left as it was elsewhere, so another form may be lower in them. Each value is for the lowest structure found in which the adsorbate stays whole, counted from the clean slab and the free adsorbate, and is negative for binding. A member that reacted in every start, or in effect in its lowest structure, is missing. Reactions weren't searched for and no barrier was calculated, so a member with no remark on a lower product may be only metastable too. Members can also differ in their cell, as each one's coverage shows, and unlike surfaces in their slab's thickness and in how fully they're ended."], "members": [{"member": "AlN(0001), with NH₂ on three in four of the top Al atoms and NH₃ on the rest", "note": "1.0 per nm²; hydrogen-bonded; the search also met a lower product of a reaction, at -0.89 eV in r²SCAN+rVV10; its class is unchecked against measurements", "r²SCAN+rVV10": -0.63, "rev-vdW-DF2": -0.55, "RPBE-D3": -0.57, "HSE06-D3": -0.6, "ωB97M-V": -0.57}, {"member": "β-Si₃N₄(0001) with 6.0 NH₂ and 6.0 NH per nm²", "note": "0.7 per nm²; hydrogen-bonded; its class is unchecked against measurements", "r²SCAN+rVV10": -0.76, "rev-vdW-DF2": -0.69, "RPBE-D3": -0.72, "HSE06-D3": -0.74, "ωB97M-V": -0.67}, {"member": "TiN(111), with a full layer of NH in the places of the next N", "note": "1.1 per nm²; hydrogen-bonded; its class is unchecked against measurements", "r²SCAN+rVV10": -0.57, "rev-vdW-DF2": -0.49, "vdW-DF2": -0.39}, {"member": "GaN(0001), with NH₂ on three in four of the top Ga atoms and NH₃ on the rest", "note": "1.0 per nm²; hydrogen-bonded; the search also met a lower product of a reaction, at -0.81 eV in r²SCAN+rVV10; its class is unchecked against measurements", "r²SCAN+rVV10": -0.65, "rev-vdW-DF2": -0.55, "RPBE-D3": -0.56, "HSE06-D3": -0.61, "ωB97M-V": -0.57}, {"member": "θ-TaN(0001), with a full layer of NH in the places of the next N", "note": "1.1 per nm²; hydrogen-bonded; its class is unchecked against measurements", "r²SCAN+rVV10": -0.54, "rev-vdW-DF2": -0.45, "vdW-DF2": -0.37}], "agreement": {"margin": 0.05, "all methods": {"on_each_member's_sign": {"agree": 5, "disagree": 0}, "on_each_pair's_order": {"agree": 8, "disagree": 0, "too_close_to_tell": 2}}, "rev-vdW-DF2 against r²SCAN+rVV10": {"on_each_member's_sign": {"agree": 5, "disagree": 0}, "on_each_pair's_order": {"agree": 8, "disagree": 0, "too_close_to_tell": 2}, "mean_difference": 0.084, "mean_absolute_difference_as_percent_of_the_mean_size": 13.3, "mean_absolute_difference_in_changes_between_members_as_percent_of_their_mean_size": 13.5}, "RPBE-D3 against r²SCAN+rVV10": {"on_each_member's_sign": {"agree": 3, "disagree": 0}, "on_each_pair's_order": {"agree": 2, "disagree": 0, "too_close_to_tell": 1}, "mean_difference": 0.0633, "mean_absolute_difference_as_percent_of_the_mean_size": 9.3, "mean_absolute_difference_in_changes_between_members_as_percent_of_their_mean_size": 38.5}, "HSE06-D3 against r²SCAN+rVV10": {"on_each_member's_sign": {"agree": 3, "disagree": 0}, "on_each_pair's_order": {"agree": 2, "disagree": 0, "too_close_to_tell": 1}, "mean_difference": 0.03, "mean_absolute_difference_as_percent_of_the_mean_size": 4.4, "mean_absolute_difference_in_changes_between_members_as_percent_of_their_mean_size": 15.4}, "ωB97M-V against r²SCAN+rVV10": {"on_each_member's_sign": {"agree": 3, "disagree": 0}, "on_each_pair's_order": {"agree": 2, "disagree": 0, "too_close_to_tell": 1}, "mean_difference": 0.0767, "mean_absolute_difference_as_percent_of_the_mean_size": 11.3, "mean_absolute_difference_in_changes_between_members_as_percent_of_their_mean_size": 23.1}, "vdW-DF2 against r²SCAN+rVV10": {"on_each_member's_sign": {"agree": 2, "disagree": 0}, "on_each_pair's_order": {"agree": 0, "disagree": 0, "too_close_to_tell": 1}, "mean_difference": 0.175, "mean_absolute_difference_as_percent_of_the_mean_size": 31.5, "mean_absolute_difference_in_changes_between_members_as_percent_of_their_mean_size": null}}}]}